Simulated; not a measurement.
{"series": "The inversion domain boundary of the type IDB* on (1 0 -1 0) in wurtzite AlN, by free carriers", "what_changes": "the free carriers", "about": "These values are gathered from the members' own records, and the series may have further members that aren't given here. A pair of members is compared in the methods that have both. The methods disagree on it if two put it in opposite orders, each by more than any stated margin, and it's otherwise too close to tell if one is within that margin. Signs are counted likewise. A percentage is null where the mean size is within the margin. Agreement between methods doesn't show that they're right.", "quantities": [{"quantity": "the fault's energy, in mJ/m²", "methods_and_checks": [{"for": ["10×10²⁰ free electrons per cm³", "2×10²⁰ free electrons per cm³", "2×10²⁰ free holes per cm³", "10×10²⁰ free holes per cm³"], "about": "r²SCAN relaxed a member in the DFT code, with plane waves and PAW, and any other functional is a single point on that structure, scaled to its own volume but for HSE06 and TASK. The carriers have a uniform background of opposite charge in place of dopants, in the neutral crystal's lattice. The smearing weakens their binding, and a deep level can draw only on the carriers of this short cell. Boundaries of this sort haven't been checked against measurements. The effect of strain or of carriers hasn't been checked against measurements."}, {"for": ["none"], "about": "r²SCAN relaxed a member in the DFT code, with plane waves and PAW, and any other functional is a single point on that structure, scaled to its own volume but for HSE06 and TASK. Boundaries of this sort haven't been checked against measurements."}], "members": [{"member": "10×10²⁰ free electrons per cm³", "note": "In HSE06 the DFT code warned of excitonic_instability. That is a numerical caution on a cell with little or no gap, and not a finding.", "r2SCAN": 237.0, "HSE06": 235.0, "PBEsol": 246.0, "LDA": 262.0}, {"member": "2×10²⁰ free electrons per cm³", "note": "In HSE06 the DFT code warned of excitonic_instability. That is a numerical caution on a cell with little or no gap, and not a finding.", "r2SCAN": 243.0, "HSE06": 241.0, "PBEsol": 251.0, "LDA": 263.0}, {"member": "none", "r2SCAN": 245.0, "HSE06": 242.0, "PBEsol": 252.0, "LDA": 265.0}, {"member": "2×10²⁰ free holes per cm³", "note": "In HSE06 the DFT code warned of excitonic_instability. That is a numerical caution on a cell with little or no gap, and not a finding.", "r2SCAN": 242.0, "HSE06": 239.0, "PBEsol": 249.0, "LDA": 262.0}, {"member": "10×10²⁰ free holes per cm³", "note": "In HSE06 the DFT code warned of excitonic_instability. That is a numerical caution on a cell with little or no gap, and not a finding.", "r2SCAN": 234.0, "HSE06": 230.0, "PBEsol": 241.0, "LDA": 254.0}], "agreement": {"margin": 2.0, "all methods": {"on_each_member's_sign": {"agree": 5, "disagree": 0}, "on_each_pair's_order": {"agree": 6, "disagree": 0, "too_close_to_tell": 4}}, "HSE06 against r2SCAN": {"on_each_member's_sign": {"agree": 5, "disagree": 0}, "on_each_pair's_order": {"agree": 8, "disagree": 0, "too_close_to_tell": 2}, "mean_difference": -2.8, "mean_absolute_difference_as_percent_of_the_mean_size": 1.2, "mean_absolute_difference_in_changes_between_members_as_percent_of_their_mean_size": 17.9}, "PBEsol against r2SCAN": {"on_each_member's_sign": {"agree": 5, "disagree": 0}, "on_each_pair's_order": {"agree": 8, "disagree": 0, "too_close_to_tell": 2}, "mean_difference": 7.6, "mean_absolute_difference_as_percent_of_the_mean_size": 3.2, "mean_absolute_difference_in_changes_between_members_as_percent_of_their_mean_size": 17.9}, "LDA against r2SCAN": {"on_each_member's_sign": {"agree": 5, "disagree": 0}, "on_each_pair's_order": {"agree": 6, "disagree": 0, "too_close_to_tell": 4}, "mean_difference": 21.0, "mean_absolute_difference_as_percent_of_the_mean_size": 8.7, "mean_absolute_difference_in_changes_between_members_as_percent_of_their_mean_size": 35.7}}}]}